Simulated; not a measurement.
{"material": "Pmmn Cu₃Ge(001) on I4/m Ga₂Te₅(101)", "family": "metals on semiconductors and insulators", "design": {"substrate": "Ga2Te5", "film": "Cu3Ge", "fit": 1}, "method": "One abrupt interface between two stoichiometric slabs in vacuum, at 0 K, with the film strained to the substrate. Indices are on the axes of each space group's standard setting. Each crystal was relaxed beforehand in r²SCAN+rVV10 in VASP. The learned potential PET-MAD ranked its faces and endings, and with D3 chose the arrangement, and but for magnetic metals and some other magnets set the film's thinning and inner displacements and each slab's far face, which DFT holds as they are. r²SCAN+rVV10 in our DFT code (PAW, 480 eV, dipole correction) relaxed up to 6 Å on each side of the interface, and the same atoms of each slab alone, for up to three pairs of endings. The values are those of the pair with the highest work of separation less the cost of its two cuts, which is the potential's less what the bare slabs gain in DFT. Band edges are those of the unstrained bulk crystals in HSE06, plus any spin–orbit shift from r²SCAN in VASP, lined up by the atoms' potentials in each slab's middle, and followed to the interface along any field there.", "check_against_measurements": {"summary": "The barriers were compared with published measurements on 249 pairs, whatever face was measured and with a pair's two barriers related by its measured gap, and were 0.45 eV off for electrons and 0.53 for holes (root mean square), with the largest misses on wide gaps. Their differences between two substrates under one metal beat predicting none, though for electrons only narrowly without the gaps of over 5 eV, but those between two metals on one substrate didn't: they were 0.44 eV off against 0.38, though 70% of those measured at 0.2 eV or more had the right sign. The works were compared with those of 62 pairs, mostly from liquid drops on ceramics or glass and then raised by 28% (the median by which the solid metals' calculated surface energies exceed their liquids' measured surface tensions), and were 0.76 J/m² too high on average, most of all on nitrides, SiC and diamond, and their differences were worse than predicting none (1.04 against 0.54 J/m²). The dipole is unchecked. Where two metals' barriers were calculated to differ by 0.65 eV or more, the measured difference was typically a third of that, so a ranking of metals is the calculation's, and may not hold in real contacts. The 25 electron barriers that were calculated at 0.6 eV or less, with 1.5 eV or more for holes, were 0.5 eV too low on average. About a fifth of the library was added after this comparison: most of its magnets, ordered alloys and semimetals, every crystal of over 24 atoms, and those with Pr, Nd or a noble gas. Eleven electron barriers with those metals, seven of them Cr's, were then 0.77 eV off, or 0.43 without Cr on BN, which was 2.2 eV too low. Three more were stopped unfinished.", "properties": {"electron barrier": {"bar": "missed, with an error in a change of substrate of 0.63 eV, against a bar of 0.40 and 1.31 for predicting no change", "least_change_taken_as_resolved": "0.65 eV"}, "hole barrier": {"bar": "missed, with an error in a change of substrate of 0.80 eV, against a bar of 0.40 and 1.71 for predicting no change", "least_change_taken_as_resolved": "0.8 eV"}}, "failed": {"a barrier's change between two metals on one substrate": "an error of 0.44 eV, against a bar of 0.40 and 0.38 for predicting no change", "work of separation": "an error in a change of 1.04 J/m², against a bar of 0.45 and 0.54 for predicting no change"}}, "known_limit": "Against measurements of liquid metals on crystals with a gap, this method's works of separation did worse than predicting no change. They are those of ideal, clean faces, and can be many times the measured ones, above all on diamond, SiC and nitrides.", "warnings": ["Nothing tests whether the two crystals would react, or whether this interface could be grown. Other faces, endings or oxygen contents can give very different values."], "substrate": {"formula": "Ga2Te5", "space_group": "I4/m", "lattice_lengths_A": [8.016, 8.016, 6.861], "face": "(101)", "cells_in_the_ending": 1, "outer_planes_before_relaxing": "Te, Ga at 0.4 Å, Te at 0.8 Å, Te at 1.7 Å", "hse06_gap_eV": 1.5, "r2scan_rvv10_gap_without_spin_orbit_coupling_eV": 1.18, "spin_orbit_coupling_included": true, "bare_ionisation_energy_eV": 5.47, "bare_electron_affinity_eV": 3.98}, "film": {"formula": "Cu3Ge", "space_group": "Pmmn", "lattice_lengths_A": [4.158, 5.218, 4.519], "face": "(001)", "cells_in_the_ending": 1, "outer_planes_before_relaxing": "CuGe, Cu₂ at 0.8 Å, Cu₂ at 2.3 Å, CuGe at 3.0 Å", "note": "The lattice lengths are the unstrained crystal's, and the bare levels the strained film's.", "bare_work_function_eV": 4.63}, "fit": "2 cells of Cu₃Ge(001) on 1 of Ga₂Te₅(101), with [1-10] along [1-1-1], in 42.3 Å² and 83 atoms; the film is strained by +1.1% and −3.6% in the plane and +1.8% along its normal", "values": {"electron_barrier_eV": 0.64, "hole_barrier_eV": 0.85, "work_of_separation_J_per_m2": 1.07, "shortest_distance_across_A": 2.43, "interface_dipole_eV": 0.01}, "standard_errors": {}, "definitions": {"electron_barrier_eV": "The substrate's conduction edge less the Fermi level.", "hole_barrier_eV": "The Fermi level less the substrate's valence edge.", "work_of_separation_J_per_m2": "The energy to part the interface into two relaxed slabs, with the film still strained.", "shortest_distance_across_A": "The shortest distance between an atom of the substrate and one of the film.", "interface_dipole_eV": "How far joining raises the film's levels against the substrate's, from where a common vacuum level puts them."}, "search": ["the learned potential PET-MAD, with D3's dispersion, relaxed 32 placings of 2 pairs of endings, and has a work of separation of 1.14 J/m² for this one", "Ga₂Te₅ ends, before relaxing and in one cell of its face, in Te, Ga at 0.4 Å, Te at 0.8 Å, Te at 1.7 Å", "Cu₃Ge ends, before relaxing and in one cell of its face, in CuGe, Cu₂ at 0.8 Å, Cu₂ at 2.3 Å, CuGe at 3.0 Å"], "other_endings": ["in the same DFT with Cu₃Ge ending in Cu₂, CuGe at 0.8 Å, CuGe at 2.3 Å, which ranks 0.23 J/m² behind: electron barrier 0.59 eV, hole barrier 0.91 eV, dipole +0.02 eV and work of separation 0.92 J/m² (its joined cell's furthest atom, of Te, moved 0.32 Å)"], "bonding": "shortest distance across 2.43 Å (Ge–Ga, the film's atom first); contacts within 1.17 times their covalent radii and 0.7 Å of both atoms' shortest: Ge–Ga 2.4 per nm² at 2.43 Å, Cu–Te 9.5 per nm² at 2.65–2.94 Å", "structure": {"cell_A": [[6.626, 0.0, 0.0], [1.776, 6.383, 0.0], [0.0, 0.0, 51.84]], "symbols": "Te Ga Te Te Te Ga Te Te Ga Te Te Te Ga Te Te Ga Te Te Te Ga Te Te Ga Te Te Te Ga Te Te Ga Te Te Te Ga Te Cu Ge Cu Cu Cu Cu Ge Cu Cu Ge Cu Cu Cu Cu Ge Cu Cu Ge Cu Cu Cu Cu Ge Cu Cu Ge Cu Cu Cu Cu Ge Cu Cu Ge Cu Cu Cu Cu Ge Cu Cu Ge Cu Cu Cu Cu Ge Cu", "substrate_atoms": 35, "positions_from_the_learned_potential_A": [[3.45, 4.49, 6.75], [2.31, 2.76, 8.19], [6.55, 1.8, 7.75], [5.63, 4.57, 8.55], [3.33, 0.95, 9.78], [0.71, 0.62, 10.01], [1.69, 4.56, 10.42], [6.38, 1.68, 12.25], [7.35, 5.58, 12.67], [4.73, 5.31, 13.01], [2.26, 1.71, 13.97], [1.55, 4.5, 14.94], [5.57, 4.23, 15.27], [4.75, 1.75, 15.69], [4.61, 5.36, 17.46], [3.79, 2.88, 17.88], [1.18, 2.61, 18.22], [7.11, 5.4, 19.18], [4.63, 1.8, 20.15], [2.02, 1.53, 20.49], [2.98, 5.43, 20.9], [1.05, 2.67, 22.68], [0.24, 0.18, 23.09], [6.03, 6.29, 23.43], [3.55, 2.7, 24.4], [2.85, 5.49, 25.36], [6.87, 5.22, 25.7], [6.05, 2.73, 26.12], [5.83, 6.36, 27.86], [5.07, 3.86, 28.29], [2.45, 3.54, 28.65], [8.27, 6.29, 29.52], [5.98, 2.78, 30.57], [3.36, 2.53, 30.93], [2.35, 0.07, 31.34], [4.3, 1.62, 44.99], [2.2, 0.02, 45.09], [6.22, 5.59, 44.39], [6.58, 0.84, 44.38], [3.23, 0.81, 42.83], [5.36, 2.43, 42.83], [5.51, 0.02, 42.16], [5.19, 4.81, 42.1], [4.3, 1.62, 40.63], [2.2, 0.02, 40.54], [6.23, 5.6, 39.86], [6.57, 0.82, 39.86], [3.25, 0.82, 38.36], [5.34, 2.41, 38.36], [5.51, 0.02, 37.67], [5.18, 4.8, 37.6], [4.3, 1.63, 36.12], [2.2, 0.02, 36.09], [6.24, 5.61, 35.4], [6.56, 0.82, 35.38], [3.3, 0.86, 33.88], [5.34, 2.41, 33.81], [7.29, 6.37, 33.24], [5.24, 4.83, 33.07], [1.88, 4.81, 44.99], [6.4, 3.21, 45.09], [2.02, 2.4, 44.39], [4.16, 4.03, 44.38], [7.43, 4.0, 42.83], [2.94, 5.62, 42.83], [3.09, 3.21, 42.16], [0.99, 1.62, 42.1], [1.87, 4.81, 40.63], [6.4, 3.21, 40.54], [2.03, 2.41, 39.86], [4.14, 4.01, 39.86], [7.45, 4.02, 38.36], [2.91, 5.6, 38.36], [3.08, 3.21, 37.64], [0.99, 1.62, 37.6], [1.89, 4.81, 36.12], [6.4, 3.21, 36.09], [2.01, 2.4, 35.34], [4.17, 4.03, 35.32], [7.44, 4.0, 33.85], [2.91, 5.61, 33.84], [3.04, 3.27, 33.22], [0.96, 1.58, 33.07]], "relaxed_positions_A": [[3.45, 4.49, 6.75], [2.31, 2.76, 8.19], [6.55, 1.8, 7.75], [5.63, 4.57, 8.55], [3.33, 0.95, 9.78], [0.71, 0.62, 10.01], [1.69, 4.56, 10.42], [6.38, 1.68, 12.25], [7.35, 5.58, 12.67], [4.73, 5.31, 13.01], [2.26, 1.71, 13.97], [1.55, 4.5, 14.94], [5.57, 4.23, 15.27], [4.75, 1.75, 15.69], [4.61, 5.36, 17.46], [3.79, 2.88, 17.88], [1.18, 2.61, 18.22], [7.11, 5.4, 19.18], [4.63, 1.8, 20.15], [2.02, 1.53, 20.49], [2.98, 5.43, 20.9], [1.05, 2.67, 22.68], [0.24, 0.18, 23.09], [6.03, 6.29, 23.43], [3.55, 2.7, 24.4], [2.85, 5.49, 25.36], [6.87, 5.22, 25.7], [6.05, 2.73, 26.12], [5.84, 6.35, 27.86], [5.07, 3.85, 28.3], [2.47, 3.52, 28.57], [8.3, 6.29, 29.53], [5.98, 2.74, 30.55], [3.32, 2.55, 30.89], [2.34, 0.06, 31.35], [4.3, 1.63, 45.1], [2.2, 0.03, 45.19], [6.22, 5.6, 44.49], [6.58, 0.85, 44.49], [3.23, 0.82, 42.94], [5.36, 2.44, 42.94], [5.51, 0.03, 42.27], [5.19, 4.82, 42.21], [4.3, 1.63, 40.74], [2.2, 0.03, 40.65], [6.23, 5.61, 39.97], [6.57, 0.84, 39.97], [3.25, 0.84, 38.47], [5.34, 2.42, 38.47], [5.51, 0.03, 37.77], [5.19, 4.82, 37.69], [4.3, 1.63, 36.2], [2.19, 0.03, 36.14], [6.22, 5.61, 35.44], [6.57, 0.84, 35.43], [3.28, 0.88, 33.93], [5.32, 2.41, 33.89], [7.28, 6.4, 33.26], [5.22, 4.83, 33.15], [1.88, 4.82, 45.1], [6.4, 3.23, 45.19], [2.02, 2.41, 44.49], [4.16, 4.04, 44.49], [7.43, 4.01, 42.94], [2.94, 5.63, 42.94], [3.09, 3.23, 42.27], [0.99, 1.63, 42.21], [1.87, 4.82, 40.74], [6.4, 3.23, 40.65], [2.03, 2.42, 39.97], [4.14, 4.03, 39.97], [7.45, 4.03, 38.47], [2.92, 5.61, 38.47], [3.08, 3.23, 37.71], [0.98, 1.63, 37.69], [1.86, 4.82, 36.19], [6.4, 3.23, 36.13], [2.02, 2.42, 35.38], [4.14, 4.03, 35.38], [7.46, 4.03, 33.9], [2.91, 5.62, 33.9], [3.04, 3.29, 33.18], [0.95, 1.6, 33.12]], "largest_force_eV_per_A": 0.016}, "run_times": ["structure search with the learned potential PET-MAD and D3 (83 atoms): 256 s on 16 vCPUs (AMD EPYC).", "r²SCAN+rVV10 potentials and edges of a bulk crystal in our DFT code (7 atoms): 7 s on 16 vCPUs (Intel Xeon).", "HSE06 band edges of a bulk crystal in our DFT code (7 atoms): 8 s on 16 vCPUs (AMD EPYC).", "r²SCAN+rVV10 relaxation of a slab in our DFT code, 5 runs (35 to 83 atoms): 69 to 483 s each on 16 vCPUs (AMD EPYC, Intel Xeon).", "r²SCAN+rVV10 single point of a slab in our DFT code, 5 runs (35 to 83 atoms): 60 to 319 s each on 16 vCPUs (AMD EPYC, Intel Xeon)."]}